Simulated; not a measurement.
{"material": "P4₂/mnm MgF₂(101) on P4₂/mnm MnO₂(100)", "family": "junctions of semiconductors and insulators", "design": {"substrate": "MnO2", "film": "MgF2", "fit": 1}, "method": "One abrupt interface between two stoichiometric slabs in vacuum, at 0 K, with the film strained to the substrate. Indices are on the axes of each space group's standard setting. Each crystal was relaxed beforehand in r²SCAN+rVV10 in VASP. The learned potential PET-MAD ranked its faces and endings, and with D3 chose the arrangement, and but for magnetic metals and some other magnets set the film's thinning and inner displacements and each slab's far face, which DFT holds as they are. r²SCAN+rVV10 in our DFT code (PAW, 480 eV, dipole correction) relaxed up to 6 Å on each side of the interface, and the same atoms of each slab alone, for up to three pairs of endings. The values are those of the pair with the highest work of separation less the cost of its two cuts, which is the potential's less what the bare slabs gain in DFT. Band edges are those of the unstrained bulk crystals in HSE06, plus any spin–orbit shift from r²SCAN in VASP, lined up by the atoms' potentials in each slab's middle, and followed to the interface along any field there.", "check_against_measurements": {"summary": "The valence offsets were compared with published measurements on 103 pairs, whatever face was measured, and the conduction offsets on 40, many of them derived from measured gaps. They were 0.91 and 0.93 eV off (root mean square). Half of the valence offsets were within 0.38 eV, but 19 missed by over 1 eV, and the worst by 3.9 eV. Sorted afterwards, those with a face that is said to be made neutral by a partly filled plane, or with a warning of a field, did no better than predicting no change, and those with a gap of over 6 eV were about 1.2 eV off. The work and the dipole are unchecked. About a fifth of the library was added after this comparison: most of its magnets, ordered alloys and semimetals, every crystal of over 24 atoms, and those with Pr, Nd or a noble gas.", "properties": {"valence offset": {"bar": "missed, with a mean error in a change of 0.92 eV, against a bar of 0.35 and 1.76 for predicting no change", "least_change_taken_as_resolved": "0.95 eV"}, "conduction offset": {"bar": "missed, with a mean error in a change of 0.70 eV, against a bar of 0.35 and 1.42 for predicting no change", "least_change_taken_as_resolved": "0.95 eV"}}}, "warnings": ["HSE06 can miss a magnet's gap by over 1 eV. It makes those of iron(III)'s and chromium(III)'s oxides too wide, and those of manganese(II)'s compounds too narrow.", "Nothing tests how far the two crystals would react in time, or whether this interface could be grown. Other faces, endings or oxygen contents can give very different values."], "substrate": {"formula": "MnO2", "space_group": "P4_2/mnm", "lattice_lengths_A": [4.381, 4.381, 2.862], "face": "(100)", "cells_in_the_ending": 1, "outer_planes_before_relaxing": "O, Mn at 0.9 Å, O at 1.7 Å, O at 2.2 Å", "on_the_relaxed_bare_face": "each element's outermost atom lies at a depth of 0.0 Å for O and 0.9 Å for Mn", "space_group_note": "The group is that without the spins. The cell was relaxed in a magnetic order of lower symmetry.", "hse06_gap_eV": 1.77, "r2scan_rvv10_gap_without_spin_orbit_coupling_eV": 0.38, "spin_orbit_coupling_included": false, "bare_ionisation_energy_eV": 8.59, "bare_electron_affinity_eV": 6.81}, "film": {"formula": "MgF2", "space_group": "P4_2/mnm", "lattice_lengths_A": [4.586, 4.586, 3.027], "face": "(101)", "cells_in_the_ending": 1, "outer_planes_before_relaxing": "F₂, Mg₂ at 0.8 Å, F₂ at 1.5 Å, F₂ at 2.5 Å", "on_the_relaxed_bare_face": "each element's outermost atom lies at a depth of 0.0 Å for F and 0.8 Å for Mg", "note": "The lattice lengths are the unstrained crystal's, and the bare levels the strained film's.", "hse06_gap_eV": 9.63, "r2scan_rvv10_gap_without_spin_orbit_coupling_eV": 8.14, "spin_orbit_coupling_included": false, "bare_ionisation_energy_eV": 10.69, "bare_electron_affinity_eV": 1.05}, "fit": "1 cell of MgF₂(101) on 2 of MnO₂(100), with [010] along [010], in 25.1 Å² and 108 atoms; the film is strained by +4.2% and −4.5% in the plane and +0.5% along its normal", "values": {"valence_offset_eV": -3.11, "conduction_offset_eV": 4.75, "work_of_separation_J_per_m2": 2.08, "shortest_distance_across_A": 2.0, "interface_dipole_eV": -1.01, "alignment": "straddling (type I), with the lower conduction edge in MnO₂ and the higher valence edge in MnO₂"}, "standard_errors": {}, "definitions": {"valence_offset_eV": "The film's valence edge less the substrate's.", "conduction_offset_eV": "The film's conduction edge less the substrate's.", "work_of_separation_J_per_m2": "The energy to part the interface into two relaxed slabs, with the film still strained.", "shortest_distance_across_A": "The shortest distance between an atom of the substrate and one of the film.", "interface_dipole_eV": "How far joining raises the film's levels against the substrate's, from where a common vacuum level puts them."}, "search": ["the learned potential PET-MAD, with D3's dispersion, relaxed 32 placings, and has a work of separation of 1.82 J/m² for this one", "MnO₂ ends, before relaxing and in one cell of its face, in O, Mn at 0.9 Å, O at 1.7 Å, O at 2.2 Å", "MgF₂ ends, before relaxing and in one cell of its face, in F₂, Mg₂ at 0.8 Å, F₂ at 1.5 Å, F₂ at 2.5 Å", "the potential has no spin, and was given Ge in place of Mn"], "other_endings": [], "bonding": "shortest distance across 2.00 Å (Mg–O, the film's atom first); contacts within 1.17 times their covalent radii and 0.7 Å of both atoms' shortest: Mg–O 8.0 per nm² at 2.00–2.01 Å, F–Mn 8.0 per nm² at 2.01–2.02 Å", "magnetism": ["bulk MnO₂ is antiferromagnetic, with 2.7 µB on Mn, which came lowest from 7 collinear starts in VASP's r²SCAN before it was relaxed, by 5 meV for each magnetic atom; longer and non-collinear orders weren't tried, and the real crystal's may differ", "in our DFT code's spheres, which differ from VASP's, its magnetic atoms nearest the interface have 2.4 µB on Mn, against 2.4 µB on Mn at the bare face; inside the slab they have 2.4 µB on Mn", "MnO₂'s cells are counted as magnetic ones, and its slab's moments needn't cancel", "with spins started as in the bulk, the joined cell has 0.0 µB, and its parts 0.0"], "moments_of_the_structures_atoms_bohr_magnetons": [-0.02, -2.41, -0.03, 0.04, 2.38, 0.05, -0.04, -2.4, -0.05, 0.05, 2.4, 0.05, -0.05, -2.4, -0.05, 0.05, 2.4, 0.05, -0.05, -2.4, -0.05, 0.05, 2.39, 0.05, -0.05, -2.4, -0.03, 0.05, 2.39, 0.07, -0.02, -2.41, -0.03, 0.04, 2.38, 0.05, -0.04, -2.4, -0.05, 0.05, 2.4, 0.05, -0.05, -2.4, -0.05, 0.05, 2.4, 0.05, -0.05, -2.4, -0.05, 0.05, 2.39, 0.05, -0.05, -2.39, -0.03, 0.06, 2.39, 0.08, -0.0, -0.0, 0.0, 0.0, -0.0, -0.0, -0.0, -0.0, 0.0, 0.0, -0.0, -0.0, -0.0, -0.0, 0.0, 0.0, -0.0, -0.0, -0.0, -0.0, 0.0, 0.0, -0.0, -0.0, -0.0, -0.0, 0.0, 0.0, -0.0, -0.0, -0.0, -0.0, 0.0, 0.0, 0.0, 0.0, 0.0, -0.0, -0.0, -0.0, -0.0, 0.0, -0.0, -0.0, 0.0, 0.0, -0.0, -0.0], "structure": {"cell_A": [[0.0, 4.381, 0.0], [-5.725, 0.0, 0.0], [0.0, 0.0, 56.0]], "symbols": "O Mn O O Mn O O Mn O O Mn O O Mn O O Mn O O Mn O O Mn O O Mn O O Mn O O Mn O O Mn O O Mn O O Mn O O Mn O O Mn O O Mn O O Mn O O Mn O O Mn O F F Mg Mg F F F F Mg Mg F F F F Mg Mg F F F F Mg Mg F F F F Mg Mg F F F F Mg Mg F F F F Mg Mg F F F F Mg Mg F F", "substrate_atoms": 60, "positions_from_the_learned_potential_A": [[-2.86, 2.79, 7.05], [-1.43, 2.26, 8.02], [-2.86, 1.19, 8.79], [-1.43, 3.45, 9.42], [-2.86, 4.38, 10.23], [-1.43, 0.85, 11.08], [-2.86, 3.04, 11.59], [-1.43, 2.19, 12.44], [-2.86, 1.33, 13.3], [-1.43, 3.52, 13.78], [-2.86, 0.0, 14.63], [-1.43, 0.86, 15.49], [-2.86, 3.05, 15.97], [-1.43, 2.19, 16.82], [-2.86, 1.33, 17.68], [-1.43, 3.52, 18.16], [-2.86, 0.0, 19.01], [-1.43, 0.86, 19.87], [-2.86, 3.05, 20.35], [-1.43, 2.19, 21.2], [-2.86, 1.33, 22.06], [-1.43, 3.52, 22.54], [-2.86, 0.0, 23.39], [-1.43, 0.85, 24.24], [-2.86, 3.05, 24.78], [-1.43, 2.18, 25.61], [-2.86, 1.28, 26.42], [-1.43, 3.42, 27.03], [-2.87, 0.03, 27.81], [-1.43, 0.78, 28.68], [-0.0, 2.79, 7.05], [-4.3, 2.26, 8.02], [-5.72, 1.19, 8.79], [-4.29, 3.45, 9.42], [-5.72, 4.38, 10.23], [-4.29, 0.85, 11.08], [-0.0, 3.04, 11.59], [-4.29, 2.19, 12.44], [0.0, 1.33, 13.3], [-4.29, 3.52, 13.78], [0.0, 0.0, 14.63], [-4.29, 0.86, 15.49], [0.0, 3.05, 15.97], [-4.29, 2.19, 16.82], [0.0, 1.33, 17.68], [-4.29, 3.52, 18.16], [0.0, 0.0, 19.01], [-4.29, 0.86, 19.87], [0.0, 3.05, 20.35], [-4.29, 2.19, 21.2], [0.0, 1.33, 22.06], [-4.29, 3.52, 22.54], [0.0, 0.0, 23.39], [-4.29, 0.85, 24.25], [-5.72, 3.06, 24.78], [-4.29, 2.18, 25.61], [-0.0, 1.28, 26.42], [-4.29, 3.42, 27.05], [-5.72, 0.03, 27.81], [-4.29, 0.83, 28.65], [-2.24, 1.12, 48.95], [-5.1, 0.76, 48.95], [-0.92, 4.36, 48.14], [-3.78, 1.89, 48.14], [-5.42, 2.93, 47.43], [-2.56, 3.32, 47.43], [-3.92, 1.12, 46.35], [-1.05, 0.75, 46.35], [-2.65, 4.2, 45.61], [-5.51, 2.06, 45.61], [-1.39, 2.94, 44.83], [-4.25, 3.32, 44.83], [-5.57, 1.14, 43.84], [-2.71, 0.73, 43.84], [-4.34, 4.22, 43.06], [-1.47, 2.03, 43.06], [-3.1, 2.93, 42.28], [-0.23, 3.33, 42.29], [-1.58, 1.14, 41.3], [-4.45, 0.73, 41.3], [-0.35, 4.22, 40.52], [-3.21, 2.03, 40.52], [-4.83, 2.93, 39.75], [-1.97, 3.33, 39.75], [-3.32, 1.14, 38.76], [-0.46, 0.73, 38.76], [-2.08, 4.22, 37.99], [-4.95, 2.03, 37.98], [-0.85, 2.93, 37.21], [-3.71, 3.33, 37.21], [-5.06, 1.14, 36.23], [-2.2, 0.73, 36.22], [-3.82, 4.22, 35.45], [-0.96, 2.03, 35.45], [-2.55, 2.95, 34.65], [-5.4, 3.3, 34.65], [-1.06, 1.09, 33.71], [-3.92, 0.78, 33.71], [-5.47, 4.24, 32.9], [-2.64, 2.04, 32.9], [-4.18, 3.01, 32.03], [-1.31, 3.26, 32.12], [-2.77, 1.07, 31.18], [-5.63, 0.86, 31.2], [-1.45, 4.23, 30.44], [-4.31, 2.02, 30.25], [-0.01, 3.16, 29.44], [-2.87, 3.19, 29.45]], "relaxed_positions_A": [[-2.86, 2.79, 7.05], [-1.43, 2.26, 8.02], [-2.86, 1.19, 8.79], [-1.43, 3.45, 9.42], [-2.86, 4.38, 10.23], [-1.43, 0.85, 11.08], [-2.86, 3.04, 11.59], [-1.43, 2.19, 12.44], [-2.86, 1.33, 13.3], [-1.43, 3.52, 13.78], [-2.86, 0.0, 14.63], [-1.43, 0.86, 15.49], [-2.86, 3.05, 15.97], [-1.43, 2.19, 16.82], [-2.86, 1.33, 17.68], [-1.43, 3.52, 18.16], [-2.86, 0.0, 19.01], [-1.43, 0.86, 19.87], [-2.86, 3.05, 20.35], [-1.43, 2.19, 21.2], [-2.86, 1.33, 22.06], [-1.43, 3.52, 22.54], [-2.86, 0.0, 23.39], [-1.43, 0.86, 24.24], [-2.86, 3.05, 24.77], [-1.43, 2.18, 25.61], [-2.86, 1.26, 26.42], [-1.43, 3.42, 27.0], [-2.87, 0.02, 27.77], [-1.43, 0.82, 28.62], [-0.0, 2.79, 7.05], [-4.3, 2.26, 8.02], [-5.72, 1.19, 8.79], [-4.29, 3.45, 9.42], [-5.72, 4.38, 10.23], [-4.29, 0.85, 11.08], [-0.0, 3.04, 11.59], [-4.29, 2.19, 12.44], [0.0, 1.33, 13.3], [-4.29, 3.52, 13.78], [0.0, 0.0, 14.63], [-4.29, 0.86, 15.49], [0.0, 3.05, 15.97], [-4.29, 2.19, 16.82], [0.0, 1.33, 17.68], [-4.29, 3.52, 18.16], [0.0, 0.0, 19.01], [-4.29, 0.86, 19.87], [0.0, 3.05, 20.35], [-4.29, 2.19, 21.2], [0.0, 1.33, 22.06], [-4.29, 3.52, 22.54], [0.0, 0.0, 23.39], [-4.29, 0.86, 24.24], [-5.72, 3.05, 24.77], [-4.29, 2.18, 25.61], [-0.0, 1.26, 26.42], [-4.29, 3.42, 27.01], [-5.72, 0.02, 27.77], [-4.29, 0.86, 28.6], [-2.24, 1.13, 48.94], [-5.1, 0.77, 48.93], [-0.93, 4.37, 48.13], [-3.79, 1.9, 48.13], [-5.43, 2.94, 47.42], [-2.56, 3.33, 47.42], [-3.92, 1.13, 46.34], [-1.06, 0.76, 46.34], [-2.65, 4.21, 45.6], [-5.52, 2.07, 45.6], [-1.39, 2.94, 44.82], [-4.25, 3.33, 44.82], [-5.57, 1.15, 43.83], [-2.72, 0.74, 43.83], [-4.34, 4.23, 43.05], [-1.48, 2.04, 43.05], [-3.1, 2.94, 42.27], [-0.23, 3.34, 42.28], [-1.59, 1.15, 41.29], [-4.45, 0.74, 41.29], [-0.35, 4.23, 40.51], [-3.21, 2.04, 40.51], [-4.84, 2.94, 39.73], [-1.97, 3.34, 39.74], [-3.32, 1.15, 38.75], [-0.46, 0.74, 38.75], [-2.09, 4.23, 37.97], [-4.95, 2.04, 37.97], [-0.85, 2.94, 37.2], [-3.71, 3.34, 37.2], [-5.06, 1.15, 36.21], [-2.2, 0.74, 36.21], [-3.82, 4.23, 35.44], [-0.96, 2.04, 35.43], [-2.55, 2.96, 34.63], [-5.4, 3.31, 34.63], [-1.06, 1.11, 33.69], [-3.92, 0.79, 33.69], [-5.47, 4.25, 32.87], [-2.64, 2.05, 32.87], [-4.18, 3.02, 32.0], [-1.32, 3.28, 32.08], [-2.77, 1.1, 31.15], [-5.62, 0.87, 31.16], [-1.44, 4.25, 30.39], [-4.31, 2.04, 30.21], [-0.01, 3.2, 29.4], [-2.87, 3.23, 29.41]], "largest_force_eV_per_A": 0.071}, "run_times": ["structure search with the learned potential PET-MAD and D3 (108 atoms): 130 s on 16 vCPUs (Intel Xeon).", "r²SCAN+rVV10 potentials and edges of a bulk crystal in our DFT code, 2 runs (6 atoms): 3 to 7 s each on 16 vCPUs (AMD EPYC).", "HSE06 band edges of a bulk crystal in our DFT code, 2 runs (6 atoms): 5 to 12 s each on 16 vCPUs (AMD EPYC, Intel Xeon).", "r²SCAN+rVV10 relaxation of a slab in our DFT code, 3 runs (48 to 108 atoms): 68 to 928 s each on 16 vCPUs (AMD EPYC, Intel Xeon).", "r²SCAN+rVV10 single point of a slab in our DFT code, 3 runs (48 to 108 atoms): 50 to 507 s each on 16 vCPUs (AMD EPYC, Intel Xeon)."]}